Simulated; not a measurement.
{"series": "Diffusion of Sn along grain boundaries of Ni (fcc)", "what_changes": "the boundary", "about": "These values are gathered from the members' own records, and the series may have further members that aren't given here. A pair of members is compared in the methods that have both. The methods disagree on it if two put it in opposite orders, each by more than any stated margin, and it's otherwise too close to tell if one is within that margin. Signs are counted likewise. A percentage is null where the mean size is within the margin. Agreement between methods doesn't show that they're right.", "quantities": [{"quantity": "activation energy in the easiest direction, in eV", "methods_and_checks": ["Each activation energy counts from the lowest state in its own cell, so a boundary that binds the mover can have a higher one than the crystal and still carry more. H, B, C, N and O were made to travel only as interstitials. This sort missed its lab check, of activation energies in metals. Differences between guests in one metal were off by 0.41 eV, or 148% of their measured size. Differences between metals' self-diffusion were off by 0.50 eV, or 54% of their measured size. Most guests' measurements are of the triple product, which includes segregation, and were compared with the route's top over the guest in the perfect crystal. The median of three of our higher-energy boundaries stood for a polycrystal. Each was taken in its easiest direction, though a real polycrystal needs the harder ones too."], "members": [{"member": "Σ9 (221)[1-10] symmetric tilt boundary"}, {"member": "Σ5 (310)[001] symmetric tilt boundary"}, {"member": "Σ5 (210)[001] symmetric tilt boundary"}]}, {"quantity": "segregation energy of the lowest state, in eV (negative where it's bound)", "methods_and_checks": ["Each activation energy counts from the lowest state in its own cell, so a boundary that binds the mover can have a higher one than the crystal and still carry more. H, B, C, N and O were made to travel only as interstitials. This sort missed its lab check, of activation energies in metals. Differences between guests in one metal were off by 0.41 eV, or 148% of their measured size. Differences between metals' self-diffusion were off by 0.50 eV, or 54% of their measured size. Most guests' measurements are of the triple product, which includes segregation, and were compared with the route's top over the guest in the perfect crystal. The median of three of our higher-energy boundaries stood for a polycrystal. Each was taken in its easiest direction, though a real polycrystal needs the harder ones too."], "members": [{"member": "Σ9 (221)[1-10] symmetric tilt boundary"}, {"member": "Σ5 (310)[001] symmetric tilt boundary"}, {"member": "Σ5 (210)[001] symmetric tilt boundary"}]}, {"quantity": "activation energy in the easiest direction less the perfect crystal's, in eV", "methods_and_checks": ["Each activation energy counts from the lowest state in its own cell, so a boundary that binds the mover can have a higher one than the crystal and still carry more. H, B, C, N and O were made to travel only as interstitials. This sort missed its lab check, of activation energies in metals. Differences between guests in one metal were off by 0.41 eV, or 148% of their measured size. Differences between metals' self-diffusion were off by 0.50 eV, or 54% of their measured size. Most guests' measurements are of the triple product, which includes segregation, and were compared with the route's top over the guest in the perfect crystal. The median of three of our higher-energy boundaries stood for a polycrystal. Each was taken in its easiest direction, though a real polycrystal needs the harder ones too."], "members": [{"member": "Σ9 (221)[1-10] symmetric tilt boundary"}, {"member": "Σ5 (310)[001] symmetric tilt boundary"}, {"member": "Σ5 (210)[001] symmetric tilt boundary"}]}, {"quantity": "activation energy of that mover's dilute flux in the easiest direction less the perfect crystal's, in eV (with the segregation energy counted)", "methods_and_checks": ["Each activation energy counts from the lowest state in its own cell, so a boundary that binds the mover can have a higher one than the crystal and still carry more. H, B, C, N and O were made to travel only as interstitials. This sort missed its lab check, of activation energies in metals. Differences between guests in one metal were off by 0.41 eV, or 148% of their measured size. Differences between metals' self-diffusion were off by 0.50 eV, or 54% of their measured size. Most guests' measurements are of the triple product, which includes segregation, and were compared with the route's top over the guest in the perfect crystal. The median of three of our higher-energy boundaries stood for a polycrystal. Each was taken in its easiest direction, though a real polycrystal needs the harder ones too."], "members": [{"member": "Σ9 (221)[1-10] symmetric tilt boundary"}, {"member": "Σ5 (310)[001] symmetric tilt boundary"}, {"member": "Σ5 (210)[001] symmetric tilt boundary"}]}]}